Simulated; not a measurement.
{"formula": "Mg2Ta2O7", "space_group": "P-1", "property": "elastic stiffness", "method": {"name": "r²SCAN, from the stresses under strains of about 1% with the atoms relaxed, at 0 K", "program": "dft", "known_error": "In our tests of r²SCAN on semiconductors and insulators without moments, the bulk modulus was typically 6% from the measured one (167 crystals), and the shear modulus 4%, mostly too high (57)."}, "notes": ["The constants are the independent ones, in Voigt's notation, with x along a and y in the plane of a and b.", "The first three moduli are a polycrystal's, as Hill's means of Reuss's and Voigt's bounds, and they give the sound speeds and the Debye temperature. The hydrostatic bulk modulus is a single crystal's, in the limit of zero pressure. The minimum conductivity is Cahill's estimate of what vibrations alone would carry in the same solid fully disordered, at high temperature, and isn't the crystal's.", "An elastically stable crystal can still have unstable vibrations.", "The values leave out spin–orbit coupling.", "The remaining notes are on the crystal's structure and ground state.", "In a wide-gap oxide of Ti, V, Nb, Ta, Mo or W, the gap in r²SCAN is typically 0 to 15% below the measured edge of absorption, by our tests."], "structure": {"cell": {"a": 5.26, "b": 5.095, "c": 5.429, "alpha": 102.3, "beta": 101.92, "gamma": 92.88}, "sites": [["Mg", "2i", 0.034, 0.3414, 0.252], ["Ta", "2i", 0.4194, 0.2073, 0.8087], ["O", "1f", 0.5, 0, 0.5], ["O", "2i", 0.1254, 0.3201, 0.6163], ["O", "2i", 0.2594, 0.9268, 0.9398], ["O", "2i", 0.3279, 0.4743, 0.1276]], "relaxed_in": "r²SCAN", "starting_structure": "a guess, made by putting other elements into another crystal's structure, and relaxing or resizing it with learned potentials"}, "values": {"bulk_modulus_GPa": 120, "shear_modulus_GPa": 54.0, "young_modulus_GPa": 141, "poisson_ratio": 0.3, "elastically_stable": true, "elastic_constants_GPa": {"C11": 194, "C12": 65.9, "C13": 78.2, "C22": 209, "C23": 91.2, "C33": 227, "C44": 65.8, "C55": 42.0, "C66": 55.1, "C14": 4.1, "C15": -4.2, "C16": 20.6, "C24": 0.2, "C25": 17.9, "C26": -1.5, "C34": 4.0, "C35": 3.2, "C36": 10.2, "C45": -22.0, "C46": 13.8, "C56": -7.7}, "density_g_per_cm3": 6.27, "hydrostatic_bulk_modulus_GPa": 118, "bulk_modulus_bounds_GPa": [118, 122], "shear_modulus_bounds_GPa": [49.1, 59.0], "universal_anisotropy_index": 1.0, "bulk_over_shear_modulus": 2.22, "young_moduli_along_x_y_z_GPa": [153, 156, 173], "linear_compressibilities_along_x_y_z_per_TPa": [3.46, 2.87, 2.17], "longitudinal_sound_speed_km_per_s": 5.54, "transverse_sound_speed_km_per_s": 2.94, "mean_sound_speed_km_per_s": 3.28, "debye_temperature_K": 420, "minimum_lattice_thermal_conductivity_W_per_m_K": 1.2}, "ground_state": {"method": "r²SCAN", "program": "dft", "energy_above_hull_meV_per_atom": 41, "magnetic_order": "none"}, "notes_on_the_results": {"notes": ["The remaining notes are on the crystal's structure and ground state.", "The crystal's relaxation began in space group P-1 with 22 atoms in the primitive cell, and ended within 0.03 Å of a smaller cell in that group."]}, "run_times": {"this_property": ["r²SCAN relaxation in a fixed cell for the elastic constants, 13 runs (11 atoms, 144 k-points): from 8 s (1 step) to 21 s (6 steps) on 16 vCPUs (AMD EPYC), summing to 3.1 min."]}}